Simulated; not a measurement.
{"formula": "AgTi4(PO4)6", "space_group": "P-1", "property": "Bader charges", "method": {"name": "r²SCAN, with Bader's analysis of the density", "program": "our DFT code", "known_error": "In our tests on over 100 crystals, our DFT code's and VASP's mean charges of an element differed by 0.01 e in the median, and by about 0.3 e at most, in perchlorates, where our DFT code's match a calculation with all the electrons."}, "notes": ["Sites are numbered by element in the order of the structure's list, and are given only where an element's atoms differ by 0.05 e or more.", "A Bader charge is not an oxidation state: in a salt it's usually smaller, and in an alloy it also counts how the atoms share the space.", "Our own script averages the atoms' charges, and gives any maximum of the density on a bond between two like atoms of a non-metal or metalloid to those atoms.", "The remaining notes are on the crystal's structure and ground state.", "r²SCAN can choose the wrong magnetic order, or give one to a crystal that really has none."], "caution": "The crystal's structure or ground state is in some doubt; see the notes after the results.", "structure": {"cell": {"a": 8.446, "b": 8.483, "c": 8.655, "alpha": 89.54, "beta": 61.2, "gamma": 60.25}, "sites": [["Ag", "1a", 0, 0, 0], ["Ti", "2i", 0.2789, 0.3641, 0.0812], ["Ti", "2i", 0.2954, 0.8526, 0.5582], ["P", "2i", 0.2189, 0.5341, 0.7525], ["P", "2i", 0.2191, 0.7535, 0.2336], ["P", "2i", 0.4932, 0.969, 0.7554], ["O", "2i", 0.0108, 0.914, 0.2444], ["O", "2i", 0.0247, 0.5317, 0.7894], ["O", "2i", 0.1827, 0.7237, 0.721], ["O", "2i", 0.2074, 0.8168, 0.4069], ["O", "2i", 0.2242, 0.5715, 0.2345], ["O", "2i", 0.2499, 0.5148, 0.9122], ["O", "2i", 0.3359, 0.1962, 0.2228], ["O", "2i", 0.3428, 0.9156, 0.7528], ["O", "2i", 0.3469, 0.1541, 0.9102], ["O", "2i", 0.3792, 0.0079, 0.4326], ["O", "2i", 0.4108, 0.7325, 0.0594], ["O", "2i", 0.4244, 0.3687, 0.576]], "relaxed_in": "r²SCAN", "starting_structure": "a guess, made by putting other elements into another crystal's structure, and relaxing or resizing it with learned potentials"}, "values": {"mean_charges_e": {"Ag": 1.11, "Ti": 2.47, "P": 3.91, "O": -1.44}, "charges_of_unlike_sites_e": {"O1": -1.4, "O2": -1.43, "O3": -1.46, "O4": -1.42, "O5": -1.43, "O6": -1.47, "O7": -1.43, "O8": -1.41, "O9": -1.48, "O10": -1.42, "O11": -1.47, "O12": -1.41}, "mean_basin_volumes_Å3": {"Ag": 17.9, "Ti": 6.8, "P": 2.8, "O": 15.5}}, "ground_state": {"method": "r²SCAN", "program": "our DFT code", "energy_above_hull_meV_per_atom": 12, "magnetic_order": "ferromagnetic", "kind_of_order_is_decided_in_this_method": false}, "notes_on_the_results": {"notes": ["The basins leave out 3% of the cell, where the density is under 0.001 electrons per bohr³.", "The remaining notes are on the crystal's structure and ground state.", "The crystal's relaxation began in space group R-3 with 35 atoms in the primitive cell, and didn't keep that symmetry.", "Without a U, the gap in r²SCAN of a compound with moments on an open d shell can be several times too narrow."]}, "run_times": {"this_property": ["Our DFT code, r²SCAN single point with Bader charges (35 atoms, 108 k-points, spin-polarised): 1.7 min on 16 vCPUs (AMD EPYC)."]}}